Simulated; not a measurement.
{"material": "R-3 TiNb₃O₆(10-11) on I4/mcm Ba₃SiO₅(112)", "family": "junctions of semiconductors and insulators", "design": {"substrate": "Ba3SiO5", "film": "TiNb3O6", "fit": 1}, "method": "One abrupt interface between two stoichiometric slabs in vacuum, at 0 K, with the film strained to the substrate. Indices are on the axes of each space group's standard setting. Each crystal was relaxed beforehand in r²SCAN+rVV10 in VASP. The learned potential PET-MAD ranked its faces and endings, and with D3 chose the arrangement, and but for magnetic metals and some other magnets set the film's thinning and inner displacements and each slab's far face, which DFT holds as they are. r²SCAN+rVV10 in our DFT code (PAW, 480 eV, dipole correction) relaxed up to 6 Å on each side of the interface, and the same atoms of each slab alone, for up to three pairs of endings. The values are those of the pair with the highest work of separation less the cost of its two cuts, which is the potential's less what the bare slabs gain in DFT. Band edges are those of the unstrained bulk crystals in HSE06, plus any spin–orbit shift from r²SCAN in VASP, lined up by the atoms' potentials in each slab's middle, and followed to the interface along any field there.", "check_against_measurements": {"summary": "The valence offsets were compared with published measurements on 103 pairs, whatever face was measured, and the conduction offsets on 40, many of them derived from measured gaps. They were 0.91 and 0.93 eV off (root mean square). Half of the valence offsets were within 0.38 eV, but 19 missed by over 1 eV, and the worst by 3.9 eV. Sorted afterwards, those with a face that is said to be made neutral by a partly filled plane, or with a warning of a field, did no better than predicting no change, and those with a gap of over 6 eV were about 1.2 eV off. The work and the dipole are unchecked. About a fifth of the library was added after this comparison: most of its magnets, ordered alloys and semimetals, every crystal of over 24 atoms, and those with Pr, Nd or a noble gas.", "properties": {"valence offset": {"bar": "missed, with a mean error in a change of 0.92 eV, against a bar of 0.35 and 1.76 for predicting no change", "least_change_taken_as_resolved": "0.95 eV"}, "conduction offset": {"bar": "missed, with a mean error in a change of 0.70 eV, against a bar of 0.35 and 1.42 for predicting no change", "least_change_taken_as_resolved": "0.95 eV"}}}, "known_limit": "Our DFT code often warns that a k-mesh, which is shifted off Γ, lacks the crystal's symmetry. For 107 bulk crystals with that warning, the HSE06 gaps were within 0.1 eV of VASP's. Its effect on the slabs is untested.", "warnings": ["Nothing tests how far the two crystals would react in time, or whether this interface could be grown. Other faces, endings or oxygen contents can give very different values."], "caution": "Some of these results are doubtful; see the notes after them.", "substrate": {"formula": "Ba3SiO5", "space_group": "I4/mcm", "lattice_lengths_A": [7.252, 7.252, 11.241], "face": "(112)", "cells_in_the_ending": 1, "outer_planes_before_relaxing": "Ba₂O, BaO₂ at 1.3 Å, O at 1.6 Å, Si₂O₂ at 1.9 Å (the cut goes through a plane of Ba₄O₂, and leaves it partly filled, with Ba₂O)", "on_the_relaxed_bare_face": "each element's outermost atom lies at a depth of 0.0 Å for Ba, 0.2 Å for O and 1.7 Å for Si", "hse06_gap_eV": 4.94, "r2scan_rvv10_gap_without_spin_orbit_coupling_eV": 3.93, "spin_orbit_coupling_included": true, "bare_ionisation_energy_eV": 3.23, "bare_electron_affinity_eV": -1.71}, "film": {"formula": "TiNb3O6", "space_group": "R-3", "lattice_lengths_A": [7.904, 7.904, 14.392], "face": "(10-11)", "cells_in_the_ending": 1, "outer_planes_before_relaxing": "O, O at 0.5 Å, TiNbO at 0.9 Å, O₂ at 1.5 Å", "on_the_relaxed_bare_face": "each element's outermost atom lies at a depth of 0.0 Å for O, 0.7 Å for Nb and 1.1 Å for Ti", "note": "The lattice lengths are the unstrained crystal's, and the bare levels the strained film's.", "hse06_gap_eV": 1.35, "r2scan_rvv10_gap_without_spin_orbit_coupling_eV": 0.72, "spin_orbit_coupling_included": true, "bare_ionisation_energy_eV": 4.77, "bare_electron_affinity_eV": 3.42}, "fit": "2 cells of TiNb₃O₆(10-11) on 1 of Ba₃SiO₅(112), with [1-210] along [11-1], in 78.0 Å² and 250 atoms; the film is strained by −3.5% and −3.7% in the plane and +2.6% along its normal", "values": {"valence_offset_eV": 1.53, "conduction_offset_eV": -2.06, "work_of_separation_J_per_m2": 1.56, "shortest_distance_across_A": 1.83, "interface_dipole_eV": 3.07, "alignment": "straddling (type I), with the lower conduction edge in TiNb₃O₆ and the higher valence edge in TiNb₃O₆"}, "standard_errors": {}, "definitions": {"valence_offset_eV": "The film's valence edge less the substrate's.", "conduction_offset_eV": "The film's conduction edge less the substrate's.", "work_of_separation_J_per_m2": "The energy to part the interface into two relaxed slabs, with the film still strained.", "shortest_distance_across_A": "The shortest distance between an atom of the substrate and one of the film.", "interface_dipole_eV": "How far joining raises the film's levels against the substrate's, from where a common vacuum level puts them."}, "search": ["the learned potential PET-MAD, with D3's dispersion, relaxed 32 placings, and has a work of separation of 1.73 J/m² for this one", "Ba₃SiO₅ ends, before relaxing and in one cell of its face, in Ba₂O, BaO₂ at 1.3 Å, O at 1.6 Å, Si₂O₂ at 1.9 Å (the cut goes through a plane of Ba₄O₂, and leaves it partly filled, with Ba₂O)", "TiNb₃O₆ ends, before relaxing and in one cell of its face, in O, O at 0.5 Å, TiNbO at 0.9 Å, O₂ at 1.5 Å"], "other_endings": [], "bonding": "shortest distance across 1.83 Å (Ti–O, the film's atom first); contacts within 1.17 times their covalent radii and 0.7 Å of both atoms' shortest: Ti–O 1.3 per nm² at 1.83 Å, Nb–O 2.6 per nm² at 2.06–2.22 Å, O–Ba 14.1 per nm² at 2.58–3.23 Å", "structure": {"cell_A": [[7.608, 0.0, 0.0], [0.0, 10.256, 0.0], [0.0, 0.0, 57.6]], "symbols": "Ba Ba O O O Ba O Si Si O O O Ba O O O Ba Ba Ba Ba O O O Ba O Si Si O O O Ba O O O Ba Ba Ba Ba O O O Ba O Si Si O O O Ba O O O Ba Ba Ba Ba O O O Ba O Si Si O O O Ba O O O Ba Ba Ba Ba O O O Ba O Si Si O O O Ba O O O Ba Ba O O Nb Ti O O O Nb Nb O O Nb Nb O O O Ti Nb O O O O Nb Ti O O O Nb Nb O O Nb Nb O O O Ti Nb O O O O Nb Ti O O O Nb Nb O O Nb Nb O O O Ti Nb O O O O Nb Ti O O O Nb Nb O O Nb Nb O O O Ti Nb O O O O Nb Ti O O O Nb Nb O O Nb Nb O O O Ti Nb O O O O Nb Ti O O O Nb Nb O O Nb Nb O O O Ti Nb O O O O Nb Ti O O O Nb Nb O O Nb Nb O O O Ti Nb O O O O Nb Ti O O O Nb Nb O O Nb Nb O O O Ti Nb O O", "substrate_atoms": 90, "positions_from_the_learned_potential_A": [[4.02, 5.11, 7.18], [6.89, 0.66, 7.02], [4.86, 2.61, 7.22], [6.08, 6.34, 8.28], [6.07, 8.96, 8.13], [0.96, 7.55, 8.16], [3.69, 7.57, 8.3], [5.27, 7.68, 8.73], [5.23, 2.58, 8.8], [1.15, 0.05, 8.48], [1.86, 5.06, 8.44], [6.86, 2.46, 8.98], [1.88, 2.54, 9.06], [4.63, 3.93, 9.53], [4.53, 1.31, 9.56], [5.25, 7.79, 10.37], [6.91, 10.25, 10.64], [6.91, 5.06, 10.56], [3.13, 9.6, 10.42], [3.14, 5.84, 10.63], [0.89, 7.67, 10.8], [1.75, 1.25, 11.76], [1.76, 3.87, 11.76], [4.35, 2.55, 11.98], [7.04, 2.58, 12.17], [1.04, 2.56, 12.45], [1.04, 7.69, 12.45], [4.85, 5.13, 12.45], [4.85, -0.0, 12.45], [2.66, 7.69, 12.76], [5.32, 7.69, 12.97], [0.32, 9.01, 13.12], [0.32, 6.38, 13.12], [1.2, 2.56, 14.09], [2.77, 5.13, 14.35], [2.77, -0.0, 14.35], [6.58, 4.43, 14.35], [6.58, 0.7, 14.35], [4.34, 2.56, 14.61], [5.23, 6.38, 15.58], [5.23, 9.01, 15.58], [0.22, 7.69, 15.72], [2.89, 7.69, 15.93], [4.5, 7.69, 16.24], [4.5, 2.56, 16.24], [0.7, -0.0, 16.24], [0.7, 5.13, 16.24], [6.11, 2.56, 16.55], [1.17, 2.56, 16.76], [3.77, 3.88, 16.9], [3.77, 1.25, 16.9], [4.66, 7.69, 17.87], [6.23, -0.0, 18.13], [6.23, 5.13, 18.13], [2.42, 9.56, 18.13], [2.42, 5.83, 18.13], [0.19, 7.69, 18.4], [1.07, 1.25, 19.37], [1.07, 3.88, 19.37], [3.68, 2.56, 19.51], [6.34, 2.56, 19.72], [0.35, 2.55, 20.03], [0.38, 7.72, 20.03], [4.2, 5.19, 19.95], [4.14, 0.04, 20.25], [2.01, 7.77, 20.2], [4.66, 7.64, 20.56], [7.27, 9.02, 20.76], [7.3, 6.42, 20.71], [0.52, 2.45, 21.67], [2.13, 5.18, 21.91], [2.06, 10.17, 21.78], [6.0, 4.43, 21.8], [5.76, 0.56, 22.15], [3.81, 3.08, 22.15], [4.62, 6.28, 23.2], [4.6, 8.87, 23.54], [7.33, 7.57, 23.59], [2.3, 7.69, 23.0], [3.73, 7.52, 23.75], [3.94, 2.68, 23.74], [0.18, 9.68, 25.04], [0.05, 5.05, 23.75], [5.55, 2.53, 24.05], [0.65, 2.64, 24.3], [3.34, 3.86, 24.71], [3.08, 1.31, 23.82], [3.27, 7.24, 25.34], [5.81, 4.96, 25.49], [2.85, 10.0, 25.75], [6.72, 3.08, 50.58], [7.31, 0.12, 50.17], [5.83, 1.53, 49.87], [6.51, 8.8, 49.46], [0.28, 7.63, 49.61], [4.88, 10.04, 49.25], [5.25, 7.47, 49.06], [7.31, 3.41, 48.75], [0.38, 0.84, 48.29], [2.05, 9.79, 48.14], [6.96, 9.3, 47.69], [1.05, 8.02, 47.61], [5.46, 0.35, 47.22], [7.53, 6.55, 46.88], [4.11, 9.08, 46.64], [1.09, 1.11, 46.31], [6.44, 5.26, 46.12], [7.07, 2.21, 46.07], [5.45, 3.52, 45.71], [5.99, 0.56, 45.27], [6.77, 5.41, 44.3], [7.32, 2.46, 43.86], [5.72, 3.78, 43.51], [6.35, 0.72, 43.45], [0.28, 9.99, 43.26], [4.87, 2.05, 42.9], [5.23, 9.71, 42.7], [3.49, 0.54, 42.34], [4.16, 8.21, 41.95], [5.82, 6.93, 41.81], [6.93, 1.33, 41.42], [0.99, 0.05, 41.28], [5.47, 2.6, 40.89], [7.53, 8.81, 40.53], [4.08, 1.09, 40.32], [4.88, 8.53, 39.97], [6.41, 7.54, 39.78], [3.24, 9.61, 39.72], [1.62, 0.68, 39.37], [5.99, 2.85, 38.93], [6.77, 7.7, 37.96], [3.52, 9.88, 37.52], [5.72, 6.07, 37.16], [6.35, 3.01, 37.1], [0.28, 2.03, 36.91], [1.07, 9.47, 36.56], [5.23, 1.74, 36.36], [7.29, 7.96, 35.99], [4.16, 0.25, 35.6], [5.82, 9.22, 35.46], [6.93, 3.62, 35.08], [4.79, 7.47, 34.94], [1.66, 10.02, 34.55], [7.53, 0.85, 34.19], [0.27, 8.51, 33.98], [4.88, 0.57, 33.63], [6.41, 9.83, 33.43], [7.04, 6.77, 33.38], [5.43, 8.1, 33.03], [5.99, 5.14, 32.58], [6.77, 9.99, 31.61], [7.3, 7.0, 31.13], [5.7, 8.33, 30.84], [6.27, 5.3, 30.76], [4.06, 9.44, 30.64], [1.0, 1.48, 30.31], [1.42, 9.12, 29.99], [7.29, 10.19, 29.66], [0.31, 7.66, 29.2], [5.77, 1.28, 29.3], [6.87, 5.91, 28.65], [4.75, 9.72, 28.68], [5.4, 7.21, 28.19], [7.41, 3.16, 27.65], [0.24, 0.52, 27.68], [1.08, 8.02, 27.23], [6.19, 1.76, 27.52], [7.0, 9.1, 26.8], [5.38, 0.17, 26.76], [6.07, 7.48, 26.24], [2.91, 8.21, 50.58], [3.51, 5.24, 50.17], [2.02, 6.66, 49.87], [2.7, 3.67, 49.46], [4.09, 2.5, 49.61], [1.08, 4.91, 49.25], [1.45, 2.34, 49.06], [3.5, 8.54, 48.75], [4.19, 5.97, 48.29], [5.86, 4.66, 48.14], [3.15, 4.17, 47.69], [4.85, 2.89, 47.61], [1.65, 5.48, 47.22], [3.73, 1.42, 46.88], [0.3, 3.95, 46.64], [4.89, 6.24, 46.31], [2.64, 0.13, 46.12], [3.26, 7.34, 46.07], [1.65, 8.65, 45.71], [2.18, 5.69, 45.27], [2.96, 0.29, 44.3], [3.52, 7.58, 43.86], [1.92, 8.91, 43.51], [2.54, 5.85, 43.45], [4.08, 4.86, 43.26], [1.07, 7.18, 42.9], [1.43, 4.58, 42.7], [7.29, 5.67, 42.34], [0.36, 3.08, 41.95], [2.02, 1.8, 41.81], [3.12, 6.46, 41.42], [4.79, 5.18, 41.28], [1.66, 7.73, 40.89], [3.73, 3.68, 40.53], [0.27, 6.22, 40.32], [1.08, 3.4, 39.97], [2.61, 2.41, 39.78], [7.04, 4.48, 39.72], [5.43, 5.81, 39.37], [2.18, 7.98, 38.93], [2.96, 2.58, 37.96], [7.32, 4.75, 37.52], [1.92, 0.94, 37.16], [2.54, 8.14, 37.1], [4.08, 7.15, 36.91], [4.87, 4.34, 36.56], [1.43, 6.87, 36.36], [3.49, 2.83, 35.99], [0.36, 5.37, 35.6], [2.02, 4.09, 35.46], [3.12, 8.75, 35.08], [0.99, 2.34, 34.94], [5.47, 4.89, 34.55], [3.73, 5.97, 34.19], [4.08, 3.38, 33.98], [1.08, 5.69, 33.63], [2.61, 4.7, 33.43], [3.24, 1.64, 33.38], [1.62, 2.97, 33.03], [2.18, 0.01, 32.58], [2.96, 4.87, 31.61], [3.47, 1.92, 31.17], [1.85, 3.25, 30.84], [2.5, 0.16, 30.77], [0.21, 4.32, 30.58], [4.82, 6.62, 30.2], [5.19, 4.04, 29.92], [3.43, 5.1, 29.62], [4.05, 2.53, 29.27], [1.98, 6.36, 29.08], [3.05, 0.75, 28.71], [0.91, 4.63, 28.6], [1.53, 2.05, 28.29], [3.66, 8.24, 27.86], [4.03, 5.59, 27.55], [4.74, 2.87, 27.21], [2.57, 6.88, 26.99], [3.0, 3.82, 26.9], [1.53, 5.25, 26.7], [2.07, 2.17, 26.39]], "relaxed_positions_A": [[4.02, 5.11, 7.18], [6.89, 0.66, 7.02], [4.86, 2.61, 7.22], [6.08, 6.34, 8.28], [6.07, 8.96, 8.13], [0.96, 7.55, 8.16], [3.69, 7.57, 8.3], [5.27, 7.68, 8.73], [5.23, 2.58, 8.8], [1.15, 0.05, 8.48], [1.86, 5.06, 8.44], [6.86, 2.46, 8.98], [1.88, 2.54, 9.06], [4.63, 3.93, 9.53], [4.53, 1.31, 9.56], [5.25, 7.79, 10.37], [6.91, 10.25, 10.64], [6.91, 5.06, 10.56], [3.13, 9.6, 10.42], [3.14, 5.84, 10.63], [0.89, 7.67, 10.8], [1.75, 1.25, 11.76], [1.76, 3.87, 11.76], [4.35, 2.55, 11.98], [7.04, 2.58, 12.17], [1.04, 2.56, 12.45], [1.04, 7.69, 12.45], [4.85, 5.13, 12.45], [4.85, 0.0, 12.45], [2.66, 7.69, 12.76], [5.32, 7.69, 12.97], [0.32, 9.01, 13.12], [0.32, 6.38, 13.12], [1.2, 2.56, 14.09], [2.77, 5.13, 14.35], [2.77, 0.0, 14.35], [6.58, 4.43, 14.35], [6.58, 0.7, 14.35], [4.34, 2.56, 14.61], [5.23, 6.38, 15.58], [5.23, 9.01, 15.58], [0.22, 7.69, 15.72], [2.89, 7.69, 15.93], [4.5, 7.69, 16.24], [4.5, 2.56, 16.24], [0.7, 0.0, 16.24], [0.7, 5.13, 16.24], [6.11, 2.56, 16.55], [1.17, 2.56, 16.76], [3.77, 3.88, 16.9], [3.77, 1.25, 16.9], [4.66, 7.69, 17.87], [6.23, 0.0, 18.13], [6.23, 5.13, 18.13], [2.42, 9.56, 18.13], [2.42, 5.83, 18.13], [0.19, 7.69, 18.4], [1.07, 1.25, 19.37], [1.07, 3.88, 19.37], [3.68, 2.56, 19.51], [6.34, 2.56, 19.72], [0.34, 2.55, 20.03], [0.38, 7.72, 20.03], [4.22, 5.19, 19.91], [4.14, 0.04, 20.24], [2.01, 7.77, 20.19], [4.66, 7.63, 20.58], [7.26, 9.02, 20.76], [7.3, 6.41, 20.7], [0.52, 2.45, 21.67], [2.1, 5.18, 21.94], [2.06, 10.16, 21.76], [6.0, 4.43, 21.8], [5.74, 0.56, 22.18], [3.79, 3.09, 22.14], [4.59, 6.26, 23.19], [4.58, 8.86, 23.5], [7.3, 7.6, 23.62], [2.28, 7.68, 22.99], [3.71, 7.51, 23.74], [3.92, 2.69, 23.73], [0.16, 9.68, 25.05], [0.04, 5.03, 23.73], [5.54, 2.55, 24.04], [0.65, 2.62, 24.29], [3.3, 3.85, 24.71], [3.09, 1.29, 23.8], [3.26, 7.24, 25.34], [5.79, 4.97, 25.46], [2.79, 9.97, 25.73], [6.73, 3.1, 50.57], [7.33, 0.14, 50.16], [5.84, 1.55, 49.86], [6.52, 8.82, 49.45], [0.3, 7.65, 49.6], [4.89, 10.06, 49.24], [5.27, 7.49, 49.05], [7.32, 3.43, 48.74], [0.4, 0.86, 48.28], [2.07, 9.81, 48.13], [6.97, 9.32, 47.68], [1.06, 8.04, 47.6], [5.47, 0.37, 47.21], [7.55, 6.57, 46.87], [4.12, 9.1, 46.63], [1.1, 1.14, 46.3], [6.45, 5.28, 46.11], [7.08, 2.23, 46.06], [5.47, 3.54, 45.7], [6.0, 0.58, 45.26], [6.78, 5.43, 44.29], [7.34, 2.48, 43.85], [5.74, 3.8, 43.5], [6.36, 0.74, 43.44], [0.29, 10.01, 43.25], [4.89, 2.07, 42.89], [5.24, 9.73, 42.69], [3.5, 0.56, 42.33], [4.17, 8.23, 41.94], [5.84, 6.95, 41.8], [6.94, 1.35, 41.41], [1.0, 0.07, 41.27], [5.48, 2.62, 40.88], [7.55, 8.83, 40.52], [4.09, 1.11, 40.31], [4.9, 8.55, 39.96], [6.43, 7.56, 39.77], [3.25, 9.63, 39.71], [1.64, 0.7, 39.36], [6.0, 2.87, 38.92], [6.78, 7.72, 37.95], [3.53, 9.9, 37.51], [5.74, 6.09, 37.15], [6.36, 3.03, 37.09], [0.29, 2.05, 36.9], [1.08, 9.49, 36.55], [5.24, 1.76, 36.35], [7.31, 7.98, 35.98], [4.17, 0.27, 35.59], [5.84, 9.24, 35.45], [6.94, 3.64, 35.07], [4.81, 7.49, 34.93], [1.68, 10.04, 34.54], [7.55, 0.87, 34.18], [0.29, 8.53, 33.97], [4.9, 0.59, 33.62], [6.43, 9.85, 33.42], [7.06, 6.79, 33.37], [5.44, 8.12, 33.02], [6.0, 5.16, 32.57], [6.78, 10.01, 31.6], [7.32, 7.01, 31.11], [5.72, 8.35, 30.82], [6.29, 5.3, 30.75], [4.07, 9.45, 30.62], [1.02, 1.5, 30.3], [1.43, 9.12, 29.98], [7.31, 10.21, 29.67], [0.33, 7.65, 29.17], [5.8, 1.3, 29.19], [6.85, 5.9, 28.68], [4.75, 9.73, 28.66], [5.41, 7.2, 28.15], [7.42, 3.18, 27.6], [0.21, 0.55, 27.66], [1.09, 8.03, 27.2], [6.19, 1.78, 27.42], [6.98, 9.08, 26.86], [5.38, 0.2, 26.74], [6.05, 7.46, 26.21], [2.93, 8.23, 50.57], [3.52, 5.26, 50.16], [2.04, 6.68, 49.86], [2.72, 3.69, 49.45], [4.1, 2.53, 49.6], [1.09, 4.93, 49.24], [1.46, 2.36, 49.05], [3.52, 8.56, 48.74], [4.2, 5.99, 48.28], [5.87, 4.68, 48.13], [3.17, 4.19, 47.68], [4.86, 2.91, 47.6], [1.67, 5.5, 47.21], [3.74, 1.44, 46.87], [0.32, 3.97, 46.63], [4.91, 6.26, 46.3], [2.65, 0.15, 46.11], [3.28, 7.36, 46.06], [1.66, 8.67, 45.7], [2.2, 5.71, 45.26], [2.98, 0.31, 44.29], [3.53, 7.61, 43.85], [1.93, 8.93, 43.5], [2.56, 5.87, 43.44], [4.09, 4.88, 43.25], [1.08, 7.2, 42.89], [1.44, 4.6, 42.69], [7.31, 5.69, 42.33], [0.37, 3.11, 41.94], [2.04, 1.82, 41.8], [3.14, 6.48, 41.41], [4.81, 5.2, 41.27], [1.68, 7.75, 40.88], [3.74, 3.71, 40.52], [0.29, 6.24, 40.31], [1.09, 3.42, 39.96], [2.62, 2.43, 39.77], [7.06, 4.5, 39.71], [5.44, 5.83, 39.36], [2.2, 8.0, 38.92], [2.98, 2.6, 37.95], [7.34, 4.77, 37.51], [1.93, 0.96, 37.15], [2.56, 8.16, 37.09], [4.09, 7.17, 36.9], [4.89, 4.36, 36.55], [1.44, 6.89, 36.35], [3.5, 2.85, 35.98], [0.37, 5.4, 35.59], [2.04, 4.11, 35.45], [3.14, 8.77, 35.07], [1.0, 2.36, 34.93], [5.48, 4.91, 34.54], [3.74, 6.0, 34.18], [4.09, 3.4, 33.97], [1.09, 5.71, 33.62], [2.62, 4.72, 33.42], [3.25, 1.66, 33.37], [1.64, 2.99, 33.02], [2.2, 0.03, 32.57], [2.98, 4.89, 31.6], [3.5, 1.92, 31.15], [1.88, 3.27, 30.83], [2.5, 0.16, 30.76], [0.22, 4.32, 30.57], [4.83, 6.63, 30.21], [5.2, 4.03, 29.92], [3.46, 5.13, 29.62], [4.06, 2.54, 29.25], [2.0, 6.37, 29.04], [3.04, 0.77, 28.71], [0.91, 4.64, 28.58], [1.52, 2.05, 28.28], [3.65, 8.26, 27.85], [4.04, 5.6, 27.55], [4.74, 2.89, 27.21], [2.58, 6.88, 27.0], [3.01, 3.82, 26.91], [1.53, 5.26, 26.69], [2.09, 2.15, 26.39]], "largest_force_eV_per_A": 0.036}, "notes_on_the_results": {"warnings": ["Ba₃SiO₅'s bare levels, and so the dipole, are those of its partly filled plane, and may be far from a real surface's. So may the line-up, where the crystals hardly bond.", "In the slab of TiNb₃O₆, the elements' potentials have shifted from the bulk's by amounts that differ by 0.40 eV, and their mean places its edges.", "The joined cell has rearranged, moving an atom of O in Ba₃SiO₅ by 1.4 Å, and another search could end elsewhere."]}, "run_times": ["structure search with the learned potential PET-MAD and D3 (250 atoms): 899 s on 16 vCPUs (AMD EPYC).", "r²SCAN+rVV10 potentials and edges of a bulk crystal in our DFT code, 2 runs (18 to 20 atoms): 7 to 9 s each on 16 vCPUs (AMD EPYC).", "HSE06 band edges of a bulk crystal in our DFT code (18 atoms): 22 s on 16 vCPUs (Intel Xeon).", "HSE06 band edges of a bulk crystal in our DFT code (20 atoms): 40 s on 60 vCPUs (AMD EPYC).", "r²SCAN+rVV10 relaxation of a slab in our DFT code, 3 runs (90 to 250 atoms): 71 to 3,386 s each on 16 vCPUs (Intel Xeon).", "r²SCAN+rVV10 single point of a slab in our DFT code, 3 runs (90 to 250 atoms): 46 to 1,129 s each on 16 vCPUs (AMD EPYC, Intel Xeon)."]}